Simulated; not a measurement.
{"formula": "CaSb2O4", "space_group": "P4_2/mbc", "property": "orbital make-up of the electronic states", "method": {"name": "r²SCAN, with Löwdin's projections of the states", "program": "our DFT code", "known_error": "In our tests on 61 crystals, our DFT code and VASP agreed within 0.05 eV on a centre and 1 point on a share nine times in ten, but another choice of orbitals often changes a share by 10 to 60% of itself, and typically moves a centre by 0.1 eV, or by 0.3 for an early metal's d and 0.7 for a metal's p."}, "notes": ["Our DFT code projects the states on free atoms' orbitals, made orthogonal by Löwdin's method, and our own script averages over energy, so counts and shares are approximate.", "A shell's centre is the mean energy of the middle 80% of its filled states, over all its element's atoms, and its marks are the means around their 10% and 90% points. Its count includes its share of the bonds, so a formally empty shell has one too.", "What a shell has below the lowest energy that is counted, as in the 2s bands of N, O and F, is left out, so its count can be short.", "Energies are from the valence-band top, and states are counted down to −12 eV, or −17 for Sb 5s. A shell may have gaps between its marks, so its centre is a mean and needn't be a level. Weight in a distant band can pull a mark far out, and the centre too.", "The shares of the highest filled and the lowest empty state are means over any states that are degenerate with them. Those within 0.3 eV can differ, since a flatter band nearby can outweigh that state.", "The rest of the states lies in shells that aren't named, such as most elements' outer s, or in no orbital, as between the atoms. Most metals' empty p shells aren't projected on, so their neighbours' counts and shares take in part of that weight.", "The empty d shell of Ca is projected on for the shares, and not for the counts.", "The d shell of Ca is wide enough to take in part of the neighbours' states, so its weight in the filled states can be too high.", "These states are calculated without spin–orbit coupling, which would split Sb 5p.", "The remaining notes are on the crystal's structure and ground state.", "The gap in r²SCAN is typically 20 to 30% too narrow, by our tests."], "caution": "The crystal's structure or ground state is in some doubt; see the notes after the results.", "structure": {"cell": {"a": 9.166, "c": 6.24}, "sites": [["Ca", "4d", 0, 0.5, 0.25], ["Sb", "8h", 0.1752, 0.184, 0], ["O", "8g", 0.1832, 0.6832, 0.25], ["O", "8h", 0.1449, 0.3906, 0]], "relaxed_in": "r²SCAN", "starting_structure": "a guess, made by putting other elements into another crystal's structure, and relaxing or resizing it with learned potentials"}, "values": {"filled_shells": {"Sb 5s": {"electrons_per_atom": 1.5, "centre_eV": -6.05, "lower_mark_eV": -9.0, "upper_mark_eV": -0.6}, "Sb 5p": {"electrons_per_atom": 1.6, "centre_eV": -3.22, "lower_mark_eV": -4.9, "upper_mark_eV": -0.7}, "O 2p": {"electrons_per_atom": 5.1, "centre_eV": -2.65, "lower_mark_eV": -5.7, "upper_mark_eV": -1.0}}, "shares_within_0.3_eV_of_the_valence_band_top_percent": {"O 2p": 56, "Sb 5s": 21, "Sb 5p": 19, "Ca 3d": 1, "the rest": 3}, "shares_within_0.3_eV_of_the_conduction_band_bottom_percent": {"Sb 5p": 73, "O 2p": 7, "Ca 3d": 1, "Sb 5s": 1, "the rest": 18}, "shares_of_the_highest_filled_state_percent": {"O 2p": 58, "Sb 5s": 21, "Sb 5p": 18, "the rest": 3}, "shares_of_the_lowest_empty_state_percent": {"Sb 5p": 76, "O 2p": 5, "Ca 3d": 1, "the rest": 18}}, "ground_state": {"method": "r²SCAN", "program": "our DFT code", "energy_above_hull_meV_per_atom": 52, "magnetic_order": "none"}, "notes_on_the_results": {"notes": ["The remaining notes are on the crystal's structure and ground state.", "Another structure of this formula, one built by analogy with a form of SrBi₂O₄, in space group C2/m, lies 50 meV per atom below the crystal."]}, "run_times": {"this_property": ["Our DFT code, r²SCAN single point with density of states, 2 runs (28 atoms, 36 k-points, 324-point k-mesh for the density of states): 23 s to 1.7 min each on 16 vCPUs.", "Of these, the runs added for the analysis of the shells (methods run: r²SCAN) used 27 vCPU-minutes.", "Of these, the runs added for the analysis of the band edges (methods run: r²SCAN) used 6.1 vCPU-minutes.", "A calculation may also rest on runs that weren't added for it."]}}